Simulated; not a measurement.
{"formula": "Sr6GaRu2O12", "space_group": "C2/m", "property": "orbital make-up of the electronic states", "method": {"name": "r²SCAN, with Löwdin's projections of the states", "program": "our DFT code", "known_error": "In our tests on 61 crystals, our DFT code and VASP agreed within 0.05 eV on a centre and 1 point on a share nine times in ten, but another choice of orbitals often changes a share by 10 to 60% of itself, and typically moves a centre by 0.1 eV, or by 0.3 for an early metal's d and 0.7 for a metal's p."}, "notes": ["Our DFT code projects the states on free atoms' orbitals, made orthogonal by Löwdin's method, and our own script averages over energy, so counts and shares are approximate.", "A shell's centre is the mean energy of the middle 80% of its filled states, over all its element's atoms, and its marks are the means around their 10% and 90% points. Its count includes its share of the bonds, so a formally empty shell has one too.", "What a shell has below the lowest energy that is counted, as in the 2s bands of N, O and F, is left out, so its count can be short.", "Energies are from the Fermi level, and states are counted down to −12 eV, or −17 for Ga 4s. A shell may have gaps between its marks, so its centre is a mean and needn't be a level. Weight in a distant band can pull a mark far out, and the centre too.", "Densities of states are of both spins, and are converged to about 5%, except beside narrow peaks and in dips. Those at the Fermi level are averaged over about 0.1 eV, so beside a steep edge they take in its tail.", "The rest of the states lies in shells that aren't named, such as most elements' outer s, or in no orbital, as between the atoms. Most metals' empty p shells aren't projected on, so their neighbours' counts and shares take in part of that weight.", "The empty d shell of Sr is projected on for the shares, and not for the counts.", "The d shell of Sr is wide enough to take in part of the neighbours' states, so its weight at the Fermi level can be too high.", "The remaining notes are on the crystal's structure and ground state.", "Without a U, r²SCAN can turn an insulating oxide or halide with moments into a metal.", "r²SCAN can give a metal moments that are too large, or that the real one lacks, and can choose the wrong order."], "caution": "The crystal's structure or ground state is in some doubt; see the notes after the results.", "values": {"filled_shells": {"Ga 4s": {"electrons_per_atom": 0.5, "centre_eV": -7.79, "lower_mark_eV": -9.3, "upper_mark_eV": -4.5}, "Ga 4p": {"electrons_per_atom": 0.7, "centre_eV": -5.45, "lower_mark_eV": -7.5, "upper_mark_eV": -3.3}, "Ru 4d": {"electrons_per_atom": 5.7, "centre_eV": -4.82, "lower_mark_eV": -7.4, "upper_mark_eV": -1.0}, "O 2p": {"electrons_per_atom": 5.1, "centre_eV": -3.76, "lower_mark_eV": -6.5, "upper_mark_eV": -2.1}}, "states_at_the_fermi_level_per_eV_per_atom": 0.25, "mean_states_per_eV_per_atom_in_ranges_from_the_fermi_level": {"−1.5 to 0 eV": 0.15, "−0.3 to 0 eV": 0.075, "0 to 0.3 eV": 0.32, "0 to 1.5 eV": 0.17}, "shares_at_the_fermi_level_percent": {"Ru 4d": 63, "O 2p": 30, "Sr 4d": 5, "the rest": 2}, "states_at_the_fermi_level_per_eV_per_atom_of_its_element": {"Sr 4d": 0.046, "Ga 4s": 0.0, "Ga 4p": 0.008, "Ru 4d": 1.65, "O 2p": 0.13}}, "structure": {"cell": {"a": 16.645, "b": 5.549, "c": 6.812, "beta": 114}, "sites": [["Sr", "4i", 0.1154, 0, 0.7093], ["Sr", "4i", 0.2109, 0, 0.2858], ["Sr", "4i", 0.4523, 0, 0.7158], ["Ga", "2a", 0, 0, 0], ["Ru", "4i", 0.3337, 0, 0.0006], ["O", "4e", 0.25, 0.25, 0], ["O", "4i", 0.0529, 0, 0.3166], ["O", "4i", 0.2794, 0, 0.681], ["O", "4i", 0.3857, 0, 0.3191], ["O", "8j", 0.0839, 0.2528, -0.0003]], "relaxed_in": "r²SCAN", "starting_structure": "a guess, made by putting other elements into another crystal's structure, and relaxing or resizing it with learned potentials"}, "ground_state": {"method": "r²SCAN", "program": "our DFT code", "energy_above_hull_meV_per_atom": 1, "magnetic_order": "ferromagnetic", "kind_of_order_is_decided_in_this_method": false}, "notes_on_the_results": {"notes": ["Within 1.5 eV of the Fermi level the density of states, per eV and atom and averaged over about 0.1 eV, is highest (0.52) at +0.65 eV. It stays above half of that from +0.53 to +0.78 eV. Unaveraged, it is under 0.002, as in a gap or a very light band, from about +0.82 to +1.17 eV.", "The remaining notes are on the crystal's structure and ground state.", "The magnetic order is undecided, since the lowest states are too close to rank with confidence.", "The ground state leaves out spin–orbit coupling, which is strong on Ru, and can change or remove the moments, and with them the order and any gap."]}, "run_times": {"this_property": ["Our DFT code, r²SCAN single point with density of states, 2 runs (21 atoms, 294 k-points, 1,859-point k-mesh for the density of states, spin-polarised): 6.2 to 6.8 min each on 16 vCPUs (AMD EPYC).", "Of these, the runs added for the analysis of the shells (methods run: r²SCAN) used 1.8 vCPU-hours.", "Of these, the runs added for the analysis of the Fermi level (methods run: r²SCAN) used 1.7 vCPU-hours.", "A calculation may also rest on runs that weren't added for it."]}}